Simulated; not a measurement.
{"formula": "Sr4RhCl3", "space_group": "P2/c", "property": "plasma frequency and Fermi velocity", "method": {"name": "r²SCAN+rVV10", "program": "The DFT code and BoltzTraP2 26.3.1", "known_error": "In our tests on 28 metals, its plasma frequencies missed the measured ones by 13% in the median and were mostly too high, most of all in the magnets Fe and FeSn, at 1.7 and 2.6 times the measured."}, "notes": ["BoltzTraP2 interpolated the bands from 904 irreducible k-points. The sums over the Fermi surface are at 300 K, without spin–orbit coupling. The plasma frequency is Drude's, unscreened. All electrons are taken to have one mean free path λ, which isn't calculated. Correlations that make electrons heavier are left out."], "caution": "Some of these results are doubtful; see the notes after them.", "structure": {"cell": {"a": 7.43, "b": 9.303, "c": 7.411, "beta": 107.52}, "sites": [["Sr", "4g", 0.2332, 0.0973, 0.4909], ["Sr", "4g", 0.2298, 0.3474, 0.9644], ["Rh", "2e", 0, 0.88, 0.25], ["Cl", "2e", 0, 0.4041, 0.25], ["Cl", "2f", 0.5, 0.1709, 0.25], ["Cl", "2f", 0.5, 0.5575, 0.25]], "relaxed_in": "r²SCAN+rVV10", "starting_structure": "a guess, made by putting other elements into a known structure and scaling its cell"}, "values": {"plasma_frequency_eV": 0.57, "rms_fermi_velocity_1e5_m_per_s": 1.64, "resistivity_times_mean_free_path_1e-16_ohm_m2": 268, "lowest_plasma_frequency_eV": 0.42, "highest_plasma_frequency_eV": 0.79, "resistivity_times_mean_free_path_along_best_axis_1e-16_ohm_m2": 155, "resistivity_times_mean_free_path_along_worst_axis_1e-16_ohm_m2": 452}, "ground_state": {"method": "r²SCAN+rVV10", "program": "dft", "energy_above_hull_meV_per_atom": 80, "magnetic_order": "none"}, "notes_on_the_results": {"notes": ["The plasma frequency is 0.79 eV along c, 0.43 normal to the bc plane and 0.42 along b, with a root mean square of 0.57. On their own k-mesh, these sums have 0.14 states per eV and atom at the Fermi level.", "The resistivity times λ is 155 × 10⁻¹⁶ Ω m² at 3° from c, 401 at 3° from the normal to the bc plane and 452 along b, with a harmonic mean of 268.", "In this method it has few carriers, whose number rests on a slight overlap of the bands, so these figures are only rough.", "The remaining notes are on the crystal's structure and ground state.", "The crystal's relaxation moved far from the starting structure.", "The ground state's bands, in r²SCAN+rVV10, touch or overlap only slightly, and that functional can close a real gap."]}, "run_times": {"this_property": ["r²SCAN+rVV10 single point with band energies, 7 runs (16 atoms, 108 k-points): from 25 s (bands at 320 k-points) to 67 s (bands at 904 k-points) on 16 vCPUs, summing to 5.8 min.", "BoltzTraP2, band interpolation and Boltzmann transport, 4 runs (16 atoms, 5 bands): from 2 s (52 irreducible k-points) to 4 s (904 irreducible k-points) on 4 vCPUs (Intel Xeon), summing to 10 s.", "Together these used 93 vCPU-minutes."]}}